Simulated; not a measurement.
{"film": "amorphous Ga₂O₃", "defect": "an added O₂ molecule", "series": "O₂ molecules in amorphous Ga₂O₃, from site to site", "method": "Plane-wave PAW DFT in our DFT code, at the one k-point (¼, ¼, ¼) and at the film's own fixed lattice. r²SCAN found the structures, with the middle of a smooth cutoff at 330 eV in the searches and then at 540 eV. HSE06, DD-PBE0 and HISS are single points at those structures, at 510 eV. DD-PBE0 has 1/ε∞ = 0.307 of exact exchange, by the film's calculated ε∞, and HISS is a double range-separated hybrid. An even number of electrons was relaxed without spin, and then tested for a lower magnetic state in r²SCAN, but not in the hybrids. \"HSE06, relaxed\" is no single point, but has each structure converged again in HSE06. At each charge DFT relaxed starting structures about the site. Where a first round of those gave a form of the wanted sort, with an even number of electrons, a learned potential proposed more. The lowest form of that sort was taken, which needn't be the lowest in the cell. Where hops were searched, it then settled, step by step, into any lower minimum that it reaches with its charge kept, either over less than 0.2 eV or, if that minimum is no hop away, by a way no higher than its lowest hop. The film wasn't annealed about it. The two added O stay bonded: as a molecule at 0, a superoxide at −1 and a peroxide at −2. Unlike other even forms, the molecule was relaxed with spin, as a triplet, and has to keep at least 1.4 of its spin of 2 on its own atoms. Two separate added O may lie lower, and so may the charge −4, as two oxide ions. The first starts lay within about 3.5 Å of the chosen O, and were followed wherever they relaxed to. No dispersion correction was added, which would lower a molecule's energy in the film. Its turning and rattling are treated as harmonic vibrations, which is crude in a wide void. A hop moves the defect by over 1.5 Å, or changes which anions are bonded to each other. It keeps its charge all the way, and in r²SCAN has a barrier back of at least 0.15 eV. Ways on which the charge leaves for a band weren't aimed at, and don't count. A hop may only cross the void that it's in, and leaving that can take several times as much, so the lowest doesn't show how mobile it is. It starts beside its cell's widest void, so the barriers to leaving that are probably higher than those between narrower places. Only the triplet's moves to other voids were aimed at, and at most sites only to those in which the molecule has at least 1.6 of its spin. That shuts out narrow voids, and any where it shares its spin with the film's O. A way counts if it keeps 1.4 at every minimum, though it may have less at a saddle. Splitting, or bonding to the film's O as a singlet, may be easier. A hop's barrier is r²SCAN's highest saddle over the start, with no zero-point energy or correction for images. Where it has several, those within 0.1 eV of that one were tested too, and some lower ones, as where its prefactor is large. Its rate adds the waiting time over any of them that lengthens the wait by a quarter or more in some method. An untested one may still be the slowest. A rate is along that one way, and counts no time in any minimum but the start. A hop's end may fall further. A single hop may be undone, so these aren't the activation energies of diffusion. Climbing-image nudged elastic bands (NEBs) ran towards the likeliest neighbouring minima. A saddle was sought at each hump, and any that converged was relaxed down both sides, until saddles, or NEBs with no hump, joined the two ends, or a few rounds had run. The lowest hops found are given, with each sort of end in turn. Rates are from harmonic transition-state theory with quantum modes and no thermal expansion, times Skodje and Truhlar's tunnelling factor for a parabolic barrier. A prefactor is one saddle's rate divided by exp(−barrier/kT), so it includes the zero-point energy, which the barrier leaves out. Every method's rate has r²SCAN's prefactor, in which any other mode within 15 cm⁻¹ of zero counts as 15. The modes are the whole cell's, at the lower cutoff. Structures and charges are r²SCAN's. A way that was still unjoined after a few rounds of NEBs was dropped, unless those put it under every joined hop, in which case more were run. In, Ga and Zn count as bonded to O, F or N within 2.65, 2.35 and 2.5 Å, and to Cl within 0.35 more. Two anions are bonded within 2.1 Å, or 2.3 with Cl. A metal's count of O leaves out an added O₂. Its bond to O is broken or made if it passes that length by 0.15 Å on both sides.", "film's_making": "The film is modelled by 8 cubic, periodic and stoichiometric cells of 180 atoms, with no surface and no hydrogen of their own. A learned potential cooled each from a melt, at 10 K/ps from 1,900 to 700 K, at no pressure. r²SCAN relaxed the cells to zero pressure, though a cube keeps a shear stress of about 1 GPa, and aged them: it put a vacancy (neutral, and +2) or a proton at each O, or a hydride beside each metal atom, relaxed, undid that and relaxed again, and kept any form that was over 0.04 eV lower with no O–O or metal–metal bond. A wider search can still find lower ones. A sputtered or ALD film isn't made so, and its structure may differ.", "known_errors": "At 14 sites of seven such defects in two compositions, r²SCAN's search was repeated with about twice the starts and paths. Two, of F and Cl in an O's place, found lower starts and hadn't ended. Of the others' 14 lowest barriers, eight stayed within 0.05 eV, and six fell, by 3 to 23%, so a lower hop is often missed. Converged again in cells four times as large, in r²SCAN at the lower cutoff, 13 barriers moved by 0.06 eV (root mean square; 4% of their mean), and one of them by about 20%. Another, which moves 26 atoms, didn't converge there. At the same structures, 94 r²SCAN barriers, none of them O₂'s, differed in VASP by 0.05 eV (root mean square; 4% of their mean), and the oxide ion's by 9%. Against the RPA at the same structures, 131 barriers of F, Cl, N₂ and the oxide ion differed by 8% in r²SCAN, 4% in HSE06, 5% in DD-PBE0 and 14% in HISS (root mean squares, over their mean of 1.3 eV). These defects' prefactors weren't tested, and nor was the harmonic approximation.", "lab_check": "We know of no measured barrier or rate that is surely this defect's, so these values are unchecked.", "cell": {"atoms": "Ga72 O108", "side_Å": 12.96, "film's_density_g/cm³": 5.26}, "site": "cell 8, site 104, an O that was chosen beside its cell's widest void", "charges": [{"charge": "0", "start": {"it_is": "a triplet O₂ molecule", "bonds": ["O–O at 1.208 Å"], "its_anions": [{"atom": "O", "its_metals_(and_how_many_O_each_has)": "none", "Bader_charge_e": -0.16, "spin": 0.81}, {"atom": "O", "its_metals_(and_how_many_O_each_has)": "none", "Bader_charge_e": 0.06, "spin": 1.02}]}, "other_charges'_lowest_forms,_with_electrons_at_the_conduction_edge": {"−1": {"away_Å": 1.1, "over_this_start,_with_that_move_but_no_barrier_eV": {"r²SCAN": -1.18, "HSE06": -1.45, "DD-PBE0": -2.0, "HISS": -1.94, "HSE06, relaxed": -1.46}}, "−2": {"away_Å": 1.5, "over_this_start,_with_that_move_but_no_barrier_eV": {"r²SCAN": -2.03, "HSE06": -2.52, "DD-PBE0": -3.6, "HISS": -3.4, "HSE06, relaxed": -2.57}}}, "search": "12 relaxations at neighbouring places, 9 NEBs and 4 saddles, some of which may be the same", "hops": [{"hop": "O₂ moves to another place", "its_move_Å": 5.34, "saddles_on_the_way": 1, "film's_change": {"furthest_move": "O by 6.15 Å", "move_over_0.5_Å": "4 O and 1 Ga", "bonds_broken": "1 Ga–O", "bonds_made": "1 Ga–O"}, "saddle": {"its_unstable_mode_moves_most": "O", "bonds": ["O–O at 1.289 Å"], "its_anions": [{"atom": "O", "its_metals_(and_how_many_O_each_has)": "Ga at 2.34 Å (4 O)", "Bader_charge_e": -0.22, "spin": 0.7}, {"atom": "O", "its_metals_(and_how_many_O_each_has)": "Ga at 2.29 Å (4 O)", "Bader_charge_e": -0.21, "spin": 0.73}], "moving_O's_metals": "Ga at 2.29 Å (4 O)", "atoms_within_3.5_Å_of_the_moving_O_xyz": "O 0.00 0.00 0.00; O -0.90 -0.36 -0.85; O 0.67 1.82 -1.11; Ga 1.07 0.15 -2.02; O -0.63 -1.52 1.66; Ga -1.07 2.09 -0.25; Ga 0.41 -2.32 0.34; O 1.00 -1.76 -1.53; O -2.42 0.91 0.39; Ga -2.27 -0.95 0.98; O -0.25 1.32 2.35; O 2.23 -0.18 2.06; Ga 0.51 -0.37 3.05; O 2.86 0.04 -1.73; O 2.22 -2.54 0.60", "imaginary_wavenumber_cm⁻¹": 94}, "end": {"it_is": "a triplet O₂ molecule", "bonds": ["O–O at 1.211 Å"], "its_anions": [{"atom": "O", "its_metals_(and_how_many_O_each_has)": "none", "Bader_charge_e": -0.06, "spin": 0.92}, {"atom": "O", "its_metals_(and_how_many_O_each_has)": "none", "Bader_charge_e": -0.12, "spin": 0.83}]}, "end_over_the_start_eV": {"r²SCAN": 1.11, "HSE06": 1.19, "DD-PBE0": 1.19, "HISS": 1.2, "HSE06, relaxed": 1.18}, "barrier_eV": {"r²SCAN": 2.7, "HSE06": 3.04, "DD-PBE0": 3.16, "HISS": 3.37, "HSE06, relaxed": 3.0}, "barrier's_range_across_methods": {"eV": 0.68, "percent_of_their_mean": 22}, "zero-point_change_eV": -0.06, "rates": {"100 °C": {"prefactor_THz": 13.0, "log10_of_the_rate_per_second": {"r²SCAN": -23.3, "HSE06": -28.0, "DD-PBE0": -29.6, "HISS": -32.4, "HSE06, relaxed": -27.5}, "range_in_decades": 9.1}, "250 °C": {"prefactor_THz": 9.6, "log10_of_the_rate_per_second": {"r²SCAN": -13.0, "HSE06": -16.3, "DD-PBE0": -17.5, "HISS": -19.5, "HSE06, relaxed": -16.0}, "range_in_decades": 6.5}, "400 °C": {"prefactor_THz": 8.2, "log10_of_the_rate_per_second": {"r²SCAN": -7.3, "HSE06": -9.9, "DD-PBE0": -10.7, "HISS": -12.3, "HSE06, relaxed": -9.6}, "range_in_decades": 5.1}}}], "notes": ["In r²SCAN, HSE06, DD-PBE0, HISS and relaxed HSE06, another charge's lowest form lies under the top of every hop that was found, so it may sooner change its charge in a film that has free electrons. Doing so in place may take more."]}], "note_on_the_runs": "A run of rough relaxations has up to four, with the time of all and the steps of the longest.", "run_times": ["rough r²SCAN relaxations of a search, in our DFT code, 3 runs (182 atoms): 834 to 1,359 s each on 8 vCPUs (AMD EPYC).", "rough r²SCAN bands, with their saddles and descents, in our DFT code, 9 runs (182 atoms): 238 to 13,063 s each on 8 vCPUs (AMD EPYC, AMD EPYC 9755, Intel Xeon).", "r²SCAN saddle search and single point, in our DFT code (182 atoms): 802 s on 16 vCPUs (AMD EPYC 9755).", "single points in HSE06, DD-PBE0, HISS, with the search for lower states, in our DFT code, 2 runs (182 atoms): 210 to 249 s each on one H100.", "HSE06 saddle search and single point, in our DFT code (182 atoms): 131 s on one H100.", "r²SCAN relaxation and single point, in our DFT code (182 atoms): 926 s on 16 vCPUs (Intel Xeon 6975P-C).", "HSE06 relaxation and single point, in our DFT code (182 atoms): 82 s on one H100.", "the whole cell's rough r²SCAN force constants, by finite differences, in our DFT code, 2 runs (182 atoms): 320 to 378 s each on one H100."]}